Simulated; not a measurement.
{"formula": "Fr2MgSn", "space_group": "Cmcm", "property": "orbital make-up of the electronic states", "method": {"name": "r²SCAN, with Löwdin's projections of the states", "program": "our DFT code", "known_error": "In our tests on 61 crystals, our DFT code and VASP agreed within 0.05 eV on a centre and 1 point on a share nine times in ten, but another choice of orbitals often changes a share by 10 to 60% of itself, and typically moves a centre by 0.1 eV, or by 0.3 for an early metal's d and 0.7 for a metal's p."}, "notes": ["Our DFT code projects the states on free atoms' orbitals, made orthogonal by Löwdin's method, and our own script averages over energy, so counts and shares are approximate.", "A shell's centre is the mean energy of the middle 80% of its filled states, over all its element's atoms, and its marks are the means around their 10% and 90% points. Its count includes its share of the bonds, so a formally empty shell has one too.", "Energies are from the valence-band top, and states are counted down to −17 eV. A shell may have gaps between its marks, so its centre is a mean and needn't be a level. Weight in a distant band can pull a mark far out, and the centre too.", "The shares of the highest filled and the lowest empty state are means over any states that are degenerate with them. Those within 0.3 eV can differ, since a flatter band nearby can outweigh that state.", "These states are calculated without spin–orbit coupling, which would split Sn 5p.", "The remaining notes are on the crystal's structure and ground state.", "Rough estimates, from structures that learned potentials relaxed, put some other structures of this formula higher, and DFT didn't calculate them.", "Nearly all the compounds of Fr from which the hull is built are copies of like elements' compounds, so a missing competing phase is likelier than usual."], "caution": "Some of these results are doubtful; see the notes after them.", "structure": {"cell": {"a": 12.401, "b": 9.177, "c": 7.043}, "sites": [["Fr", "8g", 0.1687, 0.3611, 0.25], ["Mg", "4a", 0, 0, 0], ["Sn", "4c", 0, 0.7644, 0.25]], "relaxed_in": "r²SCAN", "starting_structure": "a guess, made by putting other elements into another crystal's structure, with its cell estimated from like compounds, by learned potentials and a fit to DFT's volumes"}, "values": {"filled_shells": {"Sn 5s": {"electrons_per_atom": 1.8, "centre_eV": -6.32, "lower_mark_eV": -6.6, "upper_mark_eV": -4.1}, "Sn 5p": {"electrons_per_atom": 4.0, "centre_eV": -0.75, "lower_mark_eV": -2.1, "upper_mark_eV": -0.2}}, "shares_within_0.3_eV_of_the_valence_band_top_percent": {"Sn 5p": 80, "the rest": 20}, "shares_within_0.3_eV_of_the_conduction_band_bottom_percent": {"Sn 5p": 15, "Sn 5s": 14, "the rest": 71}, "shares_of_the_highest_filled_state_percent": {"Sn 5p": 80, "the rest": 20}, "shares_of_the_lowest_empty_state_percent": {"Sn 5s": 22, "Sn 5p": 8, "the rest": 70}}, "ground_state": {"method": "r²SCAN", "program": "our DFT code", "energy_above_hull_meV_per_atom": 1, "magnetic_order": "none"}, "notes_on_the_results": {"notes": ["At the conduction-band bottom the band is so light that few k-points lie near it, so the shares within 0.3 eV of it may be off by 10 points.", "The rest of the states lies in shells that aren't named, such as most elements' outer s, or in no orbital, as between the atoms. At the conduction-band bottom it is so large that the named shells are a poor description. Most metals' empty p shells aren't projected on, so their neighbours' counts and shares take in part of that weight.", "The remaining notes are on the crystal's structure and ground state.", "In r²SCAN, a gap as narrow as this crystal's is often half the real one, or less."]}, "run_times": {"this_property": ["Our DFT code, r²SCAN single point with density of states (8 atoms, 4×4×4 k-mesh, 8×8×8 k-mesh for the density of states): 54 s on 16 vCPUs (Intel Xeon)."]}}